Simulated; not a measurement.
{"series": "Diffusion of Ru in place of Ni, with one Ni vacancy, along grain boundaries of NiSi (MnP type)", "what_changes": "the boundary", "about": "These values are gathered from the members' own records, and the series may have further members that aren't given here. A pair of members is compared in the methods that have both. The methods disagree on it if two put it in opposite orders, each by more than any stated margin, and it's otherwise too close to tell if one is within that margin. Signs are counted likewise. A percentage is null where the mean size is within the margin. Agreement between methods doesn't show that they're right.", "quantities": [{"quantity": "migration barrier in the easiest direction, in eV", "methods_and_checks": ["r²SCAN forms and saddles in the DFT code, from a learned potential's search, with the other methods as single points on those structures, scaled to their own lattices. They're at 0 K, with one defect in a small periodic cell. Each migration barrier counts from the lowest state in its own cell, so a boundary that binds the mover can have a higher one than the crystal and still carry more. A migration barrier leaves out the cost of forming the defect. Antisites weren't sought beside a guest, while one of the host's own defects stands for any small group that was found with that atom less or more. Too few measurements could be compared to pass or fail our migration barriers in conducting compounds. The mean error of r²SCAN was 1.56 eV for 3 loosely measured activation energies of guests in films of TiN (205% of their size, with all of ours too high). Such measurements disagree widely, and a film may have open gaps between its grains."], "members": [{"member": "(011) twin boundary", "r²SCAN": 2.57, "PBEsol": 2.61, "RPBE": 2.39}, {"member": "(101) twin boundary", "note": "At the boundary a lone Ni vacancy's lowest route passes through antisites in r²SCAN. Those weren't sought systematically beside the guest, so the guest's barrier may be too high, and its values don't compare with that vacancy's.", "r²SCAN": 1.82, "PBEsol": 1.75, "RPBE": 1.61}, {"member": "(110) twin boundary", "r²SCAN": 2.46, "PBEsol": 2.39, "RPBE": 2.18}], "agreement": {"margin": 0.05, "all methods": {"on_each_member's_sign": {"agree": 3, "disagree": 0}, "on_each_pair's_order": {"agree": 3, "disagree": 0}}, "PBEsol against r²SCAN": {"on_each_member's_sign": {"agree": 3, "disagree": 0}, "on_each_pair's_order": {"agree": 3, "disagree": 0}, "mean_difference": -0.0333, "mean_absolute_difference_as_percent_of_the_mean_size": 2.6, "mean_absolute_difference_in_changes_between_members_as_percent_of_their_mean_size": 14.7}, "RPBE against r²SCAN": {"on_each_member's_sign": {"agree": 3, "disagree": 0}, "on_each_pair's_order": {"agree": 3, "disagree": 0}, "mean_difference": -0.223, "mean_absolute_difference_as_percent_of_the_mean_size": 9.8, "mean_absolute_difference_in_changes_between_members_as_percent_of_their_mean_size": 13.3}}}, {"quantity": "segregation energy of the lowest state, in eV (negative where it's bound)", "methods_and_checks": ["r²SCAN forms and saddles in the DFT code, from a learned potential's search, with the other methods as single points on those structures, scaled to their own lattices. They're at 0 K, with one defect in a small periodic cell. Each migration barrier counts from the lowest state in its own cell, so a boundary that binds the mover can have a higher one than the crystal and still carry more. A migration barrier leaves out the cost of forming the defect. Antisites weren't sought beside a guest, while one of the host's own defects stands for any small group that was found with that atom less or more. Too few measurements could be compared to pass or fail our migration barriers in conducting compounds. The mean error of r²SCAN was 1.56 eV for 3 loosely measured activation energies of guests in films of TiN (205% of their size, with all of ours too high). Such measurements disagree widely, and a film may have open gaps between its grains. "], "members": [{"member": "(011) twin boundary", "r²SCAN": -0.25, "PBEsol": -0.32, "RPBE": -0.26}, {"member": "(101) twin boundary", "note": "At the boundary a lone Ni vacancy's lowest route passes through antisites in r²SCAN. Those weren't sought systematically beside the guest, so the guest's barrier may be too high, and its values don't compare with that vacancy's.", "r²SCAN": -0.25, "PBEsol": -0.13, "RPBE": -0.13}, {"member": "(110) twin boundary", "r²SCAN": -0.57, "PBEsol": -0.52, "RPBE": -0.49}], "agreement": {"margin": 0.05, "all methods": {"on_each_member's_sign": {"agree": 3, "disagree": 0}, "on_each_pair's_order": {"agree": 2, "disagree": 0, "too_close_to_tell": 1}}, "PBEsol against r²SCAN": {"on_each_member's_sign": {"agree": 3, "disagree": 0}, "on_each_pair's_order": {"agree": 2, "disagree": 0, "too_close_to_tell": 1}, "mean_difference": 0.0333, "mean_absolute_difference_as_percent_of_the_mean_size": 22.4, "mean_absolute_difference_in_changes_between_members_as_percent_of_their_mean_size": 59.4}, "RPBE against r²SCAN": {"on_each_member's_sign": {"agree": 3, "disagree": 0}, "on_each_pair's_order": {"agree": 2, "disagree": 0, "too_close_to_tell": 1}, "mean_difference": 0.0633, "mean_absolute_difference_as_percent_of_the_mean_size": 19.6, "mean_absolute_difference_in_changes_between_members_as_percent_of_their_mean_size": 40.6}}}, {"quantity": "migration barrier in the easiest direction less the perfect crystal's, in eV", "methods_and_checks": ["r²SCAN forms and saddles in the DFT code, from a learned potential's search, with the other methods as single points on those structures, scaled to their own lattices. They're at 0 K, with one defect in a small periodic cell. Each migration barrier counts from the lowest state in its own cell, so a boundary that binds the mover can have a higher one than the crystal and still carry more. A migration barrier leaves out the cost of forming the defect. Antisites weren't sought beside a guest, while one of the host's own defects stands for any small group that was found with that atom less or more. Too few measurements could be compared to pass or fail our migration barriers in conducting compounds. The mean error of r²SCAN was 1.56 eV for 3 loosely measured activation energies of guests in films of TiN (205% of their size, with all of ours too high). Such measurements disagree widely, and a film may have open gaps between its grains."], "members": [{"member": "(011) twin boundary", "r²SCAN": -0.44, "PBEsol": -0.2, "RPBE": -0.24}, {"member": "(101) twin boundary", "note": "At the boundary a lone Ni vacancy's lowest route passes through antisites in r²SCAN. Those weren't sought systematically beside the guest, so the guest's barrier may be too high, and its values don't compare with that vacancy's.", "r²SCAN": -1.19, "PBEsol": -1.06, "RPBE": -1.02}, {"member": "(110) twin boundary", "r²SCAN": -0.54, "PBEsol": -0.42, "RPBE": -0.46}], "agreement": {"margin": 0.05, "all methods": {"on_each_member's_sign": {"agree": 3, "disagree": 0}, "on_each_pair's_order": {"agree": 3, "disagree": 0}}, "PBEsol against r²SCAN": {"on_each_member's_sign": {"agree": 3, "disagree": 0}, "on_each_pair's_order": {"agree": 3, "disagree": 0}, "mean_difference": 0.163, "mean_absolute_difference_as_percent_of_the_mean_size": 22.6, "mean_absolute_difference_in_changes_between_members_as_percent_of_their_mean_size": 16.0}, "RPBE against r²SCAN": {"on_each_member's_sign": {"agree": 3, "disagree": 0}, "on_each_pair's_order": {"agree": 3, "disagree": 0}, "mean_difference": 0.15, "mean_absolute_difference_as_percent_of_the_mean_size": 20.7, "mean_absolute_difference_in_changes_between_members_as_percent_of_their_mean_size": 16.0}}}, {"quantity": "activation energy of that mover's dilute flux in the easiest direction less the perfect crystal's, in eV (with the segregation energy counted)", "methods_and_checks": ["r²SCAN forms and saddles in the DFT code, from a learned potential's search, with the other methods as single points on those structures, scaled to their own lattices. They're at 0 K, with one defect in a small periodic cell. Each migration barrier counts from the lowest state in its own cell, so a boundary that binds the mover can have a higher one than the crystal and still carry more. A migration barrier leaves out the cost of forming the defect. Antisites weren't sought beside a guest, while one of the host's own defects stands for any small group that was found with that atom less or more. Too few measurements could be compared to pass or fail our migration barriers in conducting compounds. The mean error of r²SCAN was 1.56 eV for 3 loosely measured activation energies of guests in films of TiN (205% of their size, with all of ours too high). Such measurements disagree widely, and a film may have open gaps between its grains. "], "members": [{"member": "(011) twin boundary", "r²SCAN": -0.68, "PBEsol": -0.52, "RPBE": -0.51}, {"member": "(101) twin boundary", "note": "At the boundary a lone Ni vacancy's lowest route passes through antisites in r²SCAN. Those weren't sought systematically beside the guest, so the guest's barrier may be too high, and its values don't compare with that vacancy's.", "r²SCAN": -1.44, "PBEsol": -1.19, "RPBE": -1.15}, {"member": "(110) twin boundary", "r²SCAN": -1.11, "PBEsol": -0.95, "RPBE": -0.95}], "agreement": {"margin": 0.05, "all methods": {"on_each_member's_sign": {"agree": 3, "disagree": 0}, "on_each_pair's_order": {"agree": 3, "disagree": 0}}, "PBEsol against r²SCAN": {"on_each_member's_sign": {"agree": 3, "disagree": 0}, "on_each_pair's_order": {"agree": 3, "disagree": 0}, "mean_difference": 0.19, "mean_absolute_difference_as_percent_of_the_mean_size": 17.6, "mean_absolute_difference_in_changes_between_members_as_percent_of_their_mean_size": 11.8}, "RPBE against r²SCAN": {"on_each_member's_sign": {"agree": 3, "disagree": 0}, "on_each_pair's_order": {"agree": 3, "disagree": 0}, "mean_difference": 0.207, "mean_absolute_difference_as_percent_of_the_mean_size": 19.2, "mean_absolute_difference_in_changes_between_members_as_percent_of_their_mean_size": 17.1}}}]}